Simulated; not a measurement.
{"material": "P4₂/mnm MgH₂(100) on I4/mmm PbF₄(001)", "family": "junctions of semiconductors and insulators", "design": {"substrate": "PbF4", "film": "MgH2", "fit": 1}, "method": "Our DFT code. r²SCAN+rVV10 with PAW at 480 eV and a dipole correction, on two stoichiometric slabs that meet at one interface, in vacuum. A metal's slab is about 12 Å thick, and another's about 18 to 22 Å, or less in the densest crystals. The learned potential PET-MAD, with D3, thins the strained film, relaxes each slab's far face, and searches the placings of a few stored endings. It moves a magnetic metal, and some other magnets, only as a whole, and those thin as a usual metal does. For up to three pairs of endings, DFT then relaxes up to 6 Å on each side of the interface, with the rest of the film rigid, and the same atoms of each slab alone. The values are those of the pair with the highest work of separation less the cost of its two cuts, which is the potential's less what the bare slabs gain in DFT. Band edges are the unstrained bulk crystals' in HSE06, plus spin–orbit shifts from r²SCAN in VASP where an element is as heavy as Cu (in a magnet, only with Se, Br, Te or I). They are lined up by the atoms' potentials in each slab's middle, and followed to the interface along any field there. Where a metal's carriers enter r²SCAN's own bands, they are read just behind the relaxed atoms. The crystals were relaxed once beforehand in VASP's r²SCAN+rVV10, and PET-MAD ranked their faces.", "check_against_measurements": {"summary": "The valence offsets were compared with published measurements on 103 pairs, whatever face was measured, and the conduction offsets on 40, many of them derived from measured gaps. They were 0.91 and 0.93 eV off (root mean square). Half of the valence offsets were within 0.38 eV, but 19 missed by over 1 eV, and the worst by 3.9 eV. Sorted afterwards, those with a face that is said to be made neutral by a partly filled plane, or with a warning of a field, did no better than predicting no change, and those with a gap of over 6 eV were about 1.2 eV off. The work and the dipole are unchecked. About a fifth of the library was added after this comparison: most of its magnets, ordered alloys and semimetals, every crystal of over 24 atoms, and those with Pr, Nd or a noble gas.", "properties": {"valence offset": {"bar": "missed, with a mean error in a change of 0.92 eV, against a bar of 0.35 and 1.76 for predicting no change", "least_change_taken_as_resolved": "0.95 eV"}, "conduction offset": {"bar": "missed, with a mean error in a change of 0.70 eV, against a bar of 0.35 and 1.42 for predicting no change", "least_change_taken_as_resolved": "0.95 eV"}}}, "known_limit": "Our DFT code often warns that a k-mesh, which is shifted off Γ, lacks the crystal's symmetry. For 107 bulk crystals with that warning, the HSE06 gaps were within 0.1 eV of VASP's. Its effect on the slabs is untested.", "no_result": "In the learned potential PET-MAD the two crystals' atoms mix at once, so the search found no abrupt interface.", "run_times": ["HSE06 band edges of a bulk crystal in our DFT code, 2 runs (5 to 6 atoms): 4 to 6 s each on 16 vCPUs (AMD EPYC).", "r²SCAN+rVV10 potentials and edges of a bulk crystal in our DFT code, 2 runs (5 to 6 atoms): 4 to 5 s each on 16 vCPUs (AMD EPYC)."]}